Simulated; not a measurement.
{"property": "energy of slip along a plane", "host": "RuAl", "host_structure": "B2", "slip": "slip by 1/2[1 -1 1] on (1 1 0)", "series": ["The slip by 1/2[1 -1 1] on (1 1 0) in B2 crystals", "Slip in B2 RuAl"], "definition": "It's the generalised stacking-fault energy: the excess over the perfect crystal, for each unit of area, as the crystal above a plane slips on that below. Its highest value is the unstable fault energy, and isn't a dislocation's Peierls barrier. On the straight path the atoms and the cell relax only along the normal. On the free path they also relax sideways, at right angles to the vector. No atom relaxes along the vector, and the plane keeps its smallest cell, so a lower route may exist.", "method": "r²SCAN, with plane waves and PAW, in a leaning periodic cell of 20 atoms with no vacuum, and one slip plane in its 21 Å. The learned potential PET-MAD mapped 99 shifts, up to 0.9 Å to either side of the straight path. Its lowest route gave the free path's starts. The plane waves faded out smoothly about a cutoff of 450 eV, with Gaussian smearing of 0.2 eV, and energies are taken to zero width. It was relaxed on 11×8×2 k-points, and its energy is on 19×13×2. The DFT code's search for lower electronic states ran on each final structure, and included magnetic ones. PBEsol, RPBE and LDA repeated the highest points and the end as single points on r²SCAN's structures, at 360, 360 and 360 eV. The structures were scaled by 0.998 for PBEsol, 1.013 for RPBE and 0.990 for LDA, which brings the pure host to that functional's own volume. There is no spin–orbit coupling, and no vibration or temperature. Neighbours are listed out to 3.15 Å, or to 1.22 times the nearest one's distance if that is more.", "known_errors": "The energy of slip hasn't been checked against measurements. Cells half as long again moved six curves' tops by 0.3% on average. A search on a wider grid, with about four times the points, found no lower unbroken path for any of 20 curves drawn at random.", "doubts": ["Some of these results are doubtful; see the notes after them."], "geometry_r2SCAN": {"vector_in_the_printed_cells_ang": [-1.492, -2.109, 0.0], "its_length_ang": 2.584, "gap_between_the_atomic_planes_ang": 2.109}, "straight_path": {"highest_energy_mJ_per_m2": {"r2SCAN": 1125, "PBEsol": 1110, "RPBE": 998, "LDA": 1151}, "agreement": "The methods agree on the sign. They span 153, or 14% of their mean size.", "its_share_of_the_vector": 0.52, "steepest_slope_r2SCAN_GPa": 13.71, "curve_r2SCAN": {"share_of_the_vector": [0.1, 0.2, 0.3, 0.4, 0.5, 0.52, 0.6, 0.7, 0.8, 0.9, 1.0], "energy_mJ_per_m2": [135, 456, 781, 1016, 1121, 1125, 1088, 954, 814, 710, 674], "restoring_stress_GPa": [9.79, 13.71, 11.2, 6.97, 1.54, 0.52, -3.52, -5.66, -4.93, -3.06, 0.0], "expansion_along_the_normal_ang": [0.02, 0.06, 0.12, 0.16, 0.19, 0.2, 0.21, 0.21, 0.21, 0.2, 0.2], "largest_moment_muB": [0.0, 0.0, 0.27, 0.23, 0.0, 0.0, 0.0, 0.0, 0.0, 0.0, 0.0], "shortest_distance_across_the_plane_ang": ["Ru–Al 2.53", "Ru–Al 2.53", "Ru–Al 2.56", "Ru–Ru 2.56", "Ru–Ru 2.50", "Ru–Ru 2.49", "Ru–Ru 2.46", "Ru–Ru 2.45", "Ru–Ru 2.48", "Ru–Ru 2.53", "Ru–Ru 2.60"]}, "at_the_highest_point_r2SCAN": {"on_the_coarser_mesh_mJ_per_m2": 1133, "nearest_inequivalent_atoms": [{"element": "Ru", "height_ang": -3.18, "neighbours_ang": "2 Al at 2.512, 6 Al at 2.584, 4 Ru at 2.982, 2 Ru at 3.042", "bader_charge_e": -2.28}, {"element": "Al", "height_ang": -3.18, "neighbours_ang": "6 Ru at 2.583, 2 Ru at 2.650, 2 Al at 2.920, 4 Al at 2.985", "bader_charge_e": 2.11}, {"element": "Al", "height_ang": -1.16, "neighbours_ang": "2 Ru at 2.512, 4 Ru at 2.589, 1 Ru at 2.657, 1 Al at 2.791, 2 Al at 2.920, 2 Al at 2.983", "bader_charge_e": 2.01}, {"element": "Ru", "height_ang": -0.99, "neighbours_ang": "1 Ru at 2.492, 4 Al at 2.589, 2 Al at 2.650, 1 Al at 2.657, 2 Ru at 2.983, 2 Ru at 3.042", "bader_charge_e": -1.82}, {"element": "Ru", "height_ang": 1.16, "neighbours_ang": "1 Ru at 2.492, 4 Al at 2.589, 2 Al at 2.650, 1 Al at 2.657, 2 Ru at 2.983, 2 Ru at 3.042", "bader_charge_e": -1.82}, {"element": "Al", "height_ang": 1.33, "neighbours_ang": "2 Ru at 2.512, 4 Ru at 2.589, 1 Ru at 2.657, 1 Al at 2.791, 2 Al at 2.920, 2 Al at 2.983", "bader_charge_e": 2.01}], "cell_ang": [[2.983, 0.0, 0.0], [0.0, 4.219, 0.0], [-0.776, -1.097, 21.29]], "atoms_ang": ["Ru 0.000 2.109 1.035", "Al 1.492 0.000 1.033", "Ru 0.000 0.000 3.141", "Al 1.492 2.109 3.148", "Ru 0.000 2.109 5.258", "Al 1.492 0.000 5.251", "Ru 0.000 0.000 7.362", "Al 1.492 2.109 7.364", "Ru 0.000 2.109 9.554", "Al 1.492 0.000 9.384", "Ru 2.208 3.122 11.696", "Al 0.716 1.013 11.866", "Ru 2.208 1.013 13.888", "Al 0.716 3.122 13.885", "Ru 2.208 3.122 15.992", "Al 0.716 1.013 15.999", "Ru 2.208 1.013 18.109", "Al 0.716 3.122 18.102", "Ru 2.208 3.122 20.214", "Al 0.716 1.013 20.216"]}}, "free_path": {"highest_energy_mJ_per_m2": {"r2SCAN": 1005, "PBEsol": 1005, "RPBE": 894, "LDA": 1030}, "agreement": "The methods agree on the sign. They span 136, or 14% of their mean size.", "its_share_of_the_vector": 0.45, "curve_r2SCAN": {"share_of_the_vector": [0.1, 0.2, 0.3, 0.4, 0.45, 0.5, 0.6, 0.7, 0.8, 0.9, 1.0], "energy_mJ_per_m2": [118, 422, 758, 980, 1005, 990, 886, 731, 623, 635, 669], "restoring_stress_GPa": [8.87, 13.69, 11.58, 4.42, 0.74, -1.94, -5.39, -5.89, -1.81, 1.88, 0.0], "expansion_along_the_normal_ang": [0.01, 0.05, 0.11, 0.16, 0.18, 0.2, 0.2, 0.18, 0.17, 0.18, 0.2], "move_to_the_side_ang": [0.03, 0.03, -0.02, -0.17, -0.25, -0.3, -0.33, -0.34, -0.34, -0.22, 0.0], "largest_moment_muB": [0.0, 0.0, 0.28, 0.0, 0.0, 0.0, 0.0, 0.0, 0.0, 0.0, 0.0], "shortest_distance_across_the_plane_ang": ["Ru–Al 2.56", "Ru–Al 2.57", "Ru–Al 2.58", "Ru–Al 2.54", "Ru–Al 2.53", "Ru–Al 2.53", "Ru–Al 2.56", "Ru–Ru 2.61", "Ru–Ru 2.63", "Ru–Ru 2.60", "Ru–Ru 2.60"]}, "at_the_highest_point_r2SCAN": {"on_the_coarser_mesh_mJ_per_m2": 1015, "nearest_inequivalent_atoms": [{"element": "Ru", "height_ang": -3.18, "neighbours_ang": "1 Al at 2.492, 1 Al at 2.533, 1 Al at 2.578, 4 Al at 2.583, 1 Al at 2.589, 2 Ru at 2.970, 2 Ru at 2.983, 1 Ru at 3.044, 1 Ru at 3.053", "bader_charge_e": -2.27}, {"element": "Al", "height_ang": -3.15, "neighbours_ang": "2 Ru at 2.580, 2 Ru at 2.584, 2 Ru at 2.590, 1 Ru at 2.637, 1 Ru at 2.642, 1 Al at 2.886, 1 Al at 2.926, 2 Al at 2.983, 1 Al at 2.996, 1 Al at 3.002", "bader_charge_e": 2.11}, {"element": "Al", "height_ang": -1.15, "neighbours_ang": "1 Ru at 2.492, 2 Ru at 2.532, 1 Ru at 2.540, 2 Ru at 2.590, 1 Ru at 2.640, 1 Al at 2.886, 1 Al at 2.902, 1 Al at 2.926, 2 Al at 2.983", "bader_charge_e": 2.03}, {"element": "Ru", "height_ang": -0.98, "neighbours_ang": "1 Al at 2.531, 1 Al at 2.540, 2 Al at 2.590, 2 Al at 2.639, 1 Al at 2.642, 1 Ru at 2.661, 2 Ru at 2.983, 1 Ru at 3.044, 1 Ru at 3.053", "bader_charge_e": -1.86}, {"element": "Ru", "height_ang": 1.15, "neighbours_ang": "1 Al at 2.531, 1 Al at 2.540, 2 Al at 2.590, 2 Al at 2.639, 1 Al at 2.642, 1 Ru at 2.661, 2 Ru at 2.983, 1 Ru at 3.044, 1 Ru at 3.052", "bader_charge_e": -1.86}, {"element": "Al", "height_ang": 1.33, "neighbours_ang": "1 Ru at 2.492, 2 Ru at 2.532, 1 Ru at 2.540, 2 Ru at 2.590, 1 Ru at 2.640, 1 Al at 2.886, 1 Al at 2.902, 1 Al at 2.926, 2 Al at 2.983", "bader_charge_e": 2.03}], "cell_ang": [[2.983, 0.0, 0.0], [0.0, 4.219, 0.0], [-0.878, -0.803, 21.275]], "atoms_ang": ["Ru 0.009 2.103 0.985", "Al 1.500 -0.006 0.978", "Ru 0.009 -0.007 3.086", "Al 1.500 2.103 3.099", "Ru 0.007 2.105 5.210", "Al 1.500 -0.006 5.192", "Ru 0.009 -0.006 7.300", "Al 1.505 2.100 7.323", "Ru 0.018 2.097 9.501", "Al 1.466 0.018 9.322", "Ru 2.104 3.417 11.630", "Al 0.656 1.277 11.808", "Ru 2.113 1.301 13.830", "Al 0.617 3.414 13.807", "Ru 2.115 3.409 15.920", "Al 0.622 1.300 15.939", "Ru 2.113 1.301 18.044", "Al 0.622 3.410 18.031", "Ru 2.113 3.410 20.145", "Al 0.622 1.300 20.152"]}}, "energy_at_the_straight_path's_end_mJ_per_m2": {"r2SCAN": 674, "PBEsol": 685, "RPBE": 649, "LDA": 724}, "perfect_crystal_r2SCAN": {"space_group": "Pm-3m (221)", "unstrained_cell_to_which_the_indices_refer": {"a_ang": 2.983, "b_ang": 2.983, "c_ang": 2.983, "alpha": 90.0, "beta": 90.0, "gamma": 90.0}, "bulk_modulus_at_fixed_shape_and_sites_GPa": 220, "atoms": [{"element": "Ru", "neighbours_ang": "8 Al at 2.584, 6 Ru at 2.983", "bader_charge_e": -2.12}, {"element": "Al", "neighbours_ang": "8 Ru at 2.584, 6 Al at 2.983", "bader_charge_e": 2.12}]}, "notes_on_the_results": {"doubts": ["r²SCAN gave atoms moments of up to 0.28 μB, though the host isn't a magnet. It tends to overstate metals' magnetism."]}, "run_times": ["r²SCAN relaxation of the perfect crystal, in the DFT code (2 atoms): 15 s on 8 vCPUs (AMD EPYC).", "a search of paths of slip on the learned potential PET-MAD (12 atoms): 19 s on 16 vCPUs (AMD EPYC).", "r²SCAN single points of the perfect crystal, in the DFT code (20 atoms): 68 s on 8 vCPUs (AMD EPYC).", "r²SCAN relaxations and single points along a slip, in the DFT code, 5 runs (20 atoms): 118 to 1,965 s each on 16 vCPUs (AMD EPYC).", "PBEsol search for the perfect crystal's volume, in the DFT code (2 atoms): 6 s on 8 vCPUs (AMD EPYC).", "PBEsol single points on r²SCAN's structures, in the DFT code (20 atoms): 119 s on 16 vCPUs (AMD EPYC).", "RPBE search for the perfect crystal's volume, in the DFT code (2 atoms): 9 s on 8 vCPUs (AMD EPYC).", "RPBE single points on r²SCAN's structures, in the DFT code (20 atoms): 153 s on 16 vCPUs (AMD EPYC).", "LDA search for the perfect crystal's volume, in the DFT code (2 atoms): 6 s on 8 vCPUs (AMD EPYC).", "LDA single points on r²SCAN's structures, in the DFT code (20 atoms): 114 s on 16 vCPUs (AMD EPYC)."]}